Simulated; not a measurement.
{"film": "amorphous InGaZnO₄ (cooled at 3 K/ps)", "defect": "two H in an oxygen vacancy", "series": "Pairs of H in oxygen vacancies in amorphous InGaZnO₄ (cooled at 3 K/ps), from site to site", "method": "Plane-wave PAW DFT in our DFT code, at the one k-point (¼, ¼, ¼) and at the film's own fixed lattice. r²SCAN found the structures, with the middle of a smooth cutoff at 330 eV in the searches and then at 540 eV. HSE06, DD-PBE0 and HISS are single points at those structures, at 510 eV. DD-PBE0 has 1/ε∞ = 0.275 of exact exchange, by the film's calculated ε∞, and HISS is a double range-separated hybrid. An even number of electrons was relaxed without spin, and then tested for a lower magnetic state in r²SCAN, but in the hybrids only at saddles with a narrow gap. \"HSE06, relaxed\" is no single point, but has each structure converged again in HSE06. At each charge DFT relaxed starting structures about the site, and for a full shell that stayed there a learned potential proposed more. The lowest form at the site was taken, which needn't be the lowest in the cell. Where hops were searched, it then settled, step by step, into any lower minimum that it reaches with its electrons kept, either over less than 0.2 eV or, if that minimum is no hop away, by a way no higher than its lowest hop. Values are for the settled form unless they say otherwise. At charge 0 only forms with both H on metals were searched, and others may lie lower. At +2, which was searched less widely, the pair is H₂, or one H on metal with a hydroxyl near it. A hop moves an O or H by over 1.5 Å to another site, or changes what an H is bonded to. It keeps any trapped electrons at every minimum and saddle on its way, and in r²SCAN has a barrier back of at least 0.15 eV. Its barrier is r²SCAN's highest saddle over the start, with no zero-point energy or correction for images. Where it has several, those within 0.1 eV of that one were tested too, and some lower ones, as where its prefactor is large. Its rate adds the waiting time over any of them that lengthens the wait by a quarter or more in some method. An untested one may still be the slowest. A rate is along that one way, and counts no time in any minimum but the start. A hop's end may fall further. A single hop may be undone, so these aren't the activation energies of diffusion. Climbing-image nudged elastic bands (NEBs) ran towards the likeliest neighbouring minima. A saddle was sought at each hump, and any that converged was relaxed down both sides, until saddles, or NEBs with no hump, joined the two ends, or a few rounds had run. The lowest hops found are given, with each sort of end in turn. Rates are from harmonic transition-state theory with quantum modes and no thermal expansion, times Skodje and Truhlar's tunnelling factor for a parabolic barrier. A prefactor is one saddle's rate divided by exp(−barrier/kT), so it includes the zero-point energy, which the barrier leaves out. Every method's rate has r²SCAN's prefactor, in which any other mode within 15 cm⁻¹ of zero counts as 15. The modes are the whole cell's, at the lower cutoff. Structures and charges are r²SCAN's. In, Ga and Zn count as bonded to O within 2.65, 2.35 and 2.5 Å, and to H within 2.45, 2.2 and 2.25. A bond to O is broken or made if it passes that by 0.15 Å on both sides. Coordinates are in Å from the O, the vacant site, the H or the middle of two H.", "film's_making": "The film is modelled by 8 cubic, periodic and stoichiometric cells of 168 atoms, with no surface and no hydrogen of their own. A learned potential cooled each from a melt, at 3 K/ps from 1,900 to 700 K, at no pressure. r²SCAN relaxed the cells to zero pressure, though a cube keeps a shear stress of about 1 GPa, and aged them: it put a vacancy (neutral, and +2) or a proton at each O, or a hydride beside each metal atom, relaxed, undid that and relaxed again, and kept any form that was over 0.04 eV lower with no O–O or metal–metal bond. A wider search can still find lower ones. A sputtered or ALD film isn't made so, and its structure may differ.", "known_errors": "At 34 sites r²SCAN's search was repeated with twice the effort and another seed. Of their 50 lowest barriers, 37 stayed within 0.05 eV. The rest moved by a median of 24%, and three several-fold, mostly as the defect began in another form. At the full cutoff and with opposite finite differences, 12 hops' r²SCAN prefactors moved by 0.08 of a decade (root mean square; 20%), but the harmonic approximation itself wasn't tested. Converged again in cells eight times as large, in r²SCAN at the lower cutoff, 61 barriers moved by 0.10 eV (root mean square; 12% of their mean), and most where the defect rearranges the film widely. Nine more had saddles whose filled level lay over r²SCAN's conduction edge or within 0.3 eV of it, and at least four of those ionised. Even with their electrons kept at the defect, the nine fell by 25% on average (17% in HSE06 at those structures), and two by over 75%. At the same structures, 31 r²SCAN barriers differed in VASP by 0.05 eV (root mean square; 6%). Against the RPA at the same structures, 36 barriers of defects with H were on average 12% lower in r²SCAN, and 7 to 8% in HSE06 and DD-PBE0, while HISS's scattered by 12%. For 24 of bare vacancies, the root mean square difference was 5% in HSE06 and DD-PBE0, 10% in r²SCAN and 14% in HISS.", "lab_check": "We found no measured barrier or rate that is known to be this defect's, so these values are unchecked. Models of films' anneals and transistors' drift that were built on like calculations have missed their tests against measurements.", "cell": {"atoms": "In24 Ga24 Zn24 O96", "side_Å": 12.88, "film's_density_g/cm³": 5.88}, "site": "cell 5, site 91 (InGaZn), an O that was chosen at random, apart from its cell's others", "charges": [{"charge": "0", "start": {"vacant_O_site_in_the_perfect_film": {"its_metals_(and_how_many_O_each_has)": "Ga at 1.87 Å (4 O), Zn at 2.06 Å (4 O), In at 2.12 Å (5 O)", "Bader_charge_e": -1.29, "electron's_potential_energy_over_the_mean_at_O_eV": -0.02}, "hydrogen_is": "two H on metals", "hydrogen": [{"nearest_O_Å": 2.695, "its_metals": "Zn at 1.65 Å (3 O), Zn at 1.75 Å (5 O)", "other_H_Å": 2.357, "Bader_charge_e": -0.44}, {"nearest_O_Å": 2.501, "its_metals": "In at 1.73 Å (4 O)", "other_H_Å": 2.357, "Bader_charge_e": -0.37}]}, "search": "91 relaxations at neighbouring places, 33 NEBs and 38 saddles", "ionising": "It can give electrons to the conduction band, as it becomes one H on metal and a hydroxyl. In r²SCAN the lowest such way found has its top 1.19 eV over the start. That is only an upper bound, and has no rate, since the band lies well over its true edge at this k-point. That way is lower than any hop that was found at this charge, so in r²SCAN it would probably ionise first.", "hops": [{"hop": "H moves among the metals", "saddles_on_the_way": 2, "H_moves_Å": [0.25, 4.06], "film's_change": {"furthest_move": "O by 1.67 Å", "move_over_0.5_Å": "4 O, 1 In and 1 Zn", "bonds_broken": "2 In–O and 2 Zn–O", "bonds_made": "2 In–O and 2 Zn–O"}, "saddle": {"its_unstable_mode_moves_most": "H", "hydrogen": [{"nearest_O_Å": 2.664, "its_metals": "Zn at 1.63 Å (3 O), Zn at 1.86 Å (5 O)", "other_H_Å": 4.199, "Bader_charge_e": -0.44}, {"nearest_O_Å": 2.354, "its_metals": "Ga at 1.92 Å (4 O), Zn at 1.96 Å (4 O), In at 2.19 Å (6 O)", "other_H_Å": 4.199, "Bader_charge_e": -0.51}], "atoms_within_3.5_Å_of_the_moving_H_xyz": "H 0.00 0.00 0.00; Ga 1.13 1.01 -1.17; Zn -1.72 -0.82 0.47; In 1.35 -1.33 1.10; O 2.35 0.10 -0.11; O -1.82 1.12 1.31; O -0.56 -2.41 0.91; O 0.69 -0.18 -2.54; O -2.28 -0.58 -1.39; O -0.01 2.44 -1.29; Zn -1.27 2.55 0.14; O 0.54 -0.23 2.87; Ga -0.96 0.82 2.94; Ga -1.36 -1.33 -2.80; O 1.80 -2.87 -0.50", "imaginary_wavenumber_cm⁻¹": 76}, "end": {"hydrogen_is": "two H on metals", "hydrogen": [{"nearest_O_Å": 2.728, "its_metals": "Zn at 1.65 Å (3 O), Zn at 1.88 Å (5 O)", "other_H_Å": 4.819, "Bader_charge_e": -0.45}, {"nearest_O_Å": 2.538, "its_metals": "Zn at 1.72 Å (3 O), In at 1.93 Å (5 O)", "other_H_Å": 4.819, "Bader_charge_e": -0.45}]}, "end_over_the_start_eV": {"r²SCAN": 0.3, "HSE06": 0.44, "DD-PBE0": 0.45, "HISS": 0.49, "HSE06, relaxed": 0.46}, "barrier_eV": {"r²SCAN": 1.23, "HSE06": 1.41, "DD-PBE0": 1.45, "HISS": 1.7, "HSE06, relaxed": 1.42}, "barrier's_range_across_methods": {"eV": 0.47, "percent_of_their_mean": 32}, "zero-point_change_eV": -0.1, "rates": {"100 °C": {"prefactor_THz": 270.0, "log10_of_the_rate_per_second": {"r²SCAN": -2.2, "HSE06": -4.7, "DD-PBE0": -5.2, "HISS": -8.5, "HSE06, relaxed": -4.7}, "range_in_decades": 6.3, "H's_rate_over_D's": 1.3}, "250 °C": {"prefactor_THz": 160.0, "log10_of_the_rate_per_second": {"r²SCAN": 2.4, "HSE06": 0.6, "DD-PBE0": 0.2, "HISS": -2.2, "HSE06, relaxed": 0.6}, "range_in_decades": 4.5, "H's_rate_over_D's": 1.2}, "400 °C": {"prefactor_THz": 120.0, "log10_of_the_rate_per_second": {"r²SCAN": 4.9, "HSE06": 3.5, "DD-PBE0": 3.2, "HISS": 1.4, "HSE06, relaxed": 3.5}, "range_in_decades": 3.5, "H's_rate_over_D's": 1.1}}}, {"hop": "from two H on metals to one H on metal and a hydroxyl", "saddles_on_the_way": 4, "H_moves_Å": [2.24, 2.32], "film's_change": {"furthest_move": "O by 0.92 Å", "move_over_0.5_Å": "6 O, 2 Ga, 4 In and 2 Zn", "bonds_broken": "3 In–O, 2 Ga–O and 1 Zn–O", "bonds_made": "7 In–O and 3 Zn–O"}, "saddle": {"its_unstable_mode_moves_most": "H", "hydrogen": [{"nearest_O_Å": 2.6, "its_metals": "Ga at 1.55 Å (3 O), In at 2.31 Å (3 O)", "other_H_Å": 2.486, "Bader_charge_e": -0.45}, {"nearest_O_Å": 1.478, "its_metals": "In at 1.83 Å (3 O)", "other_H_Å": 2.486, "Bader_charge_e": 0.0}], "atoms_within_3.5_Å_of_the_moving_H_xyz": "H 0.00 0.00 0.00; O 1.24 -0.57 -0.57; In -1.37 1.12 0.45; O 1.32 1.97 0.64; H -1.76 -0.89 1.52; Ga 0.94 -2.31 -0.01; O -1.13 2.04 -1.46; Ga 2.65 0.67 0.64; O -0.76 -2.71 -0.71; Ga -0.52 0.93 -2.80; Zn 2.36 0.04 -2.10; Ga -1.49 -1.84 -2.13; O -0.20 -0.88 -3.09; O 2.73 -0.96 1.49; Zn 1.30 2.87 -1.07; O 1.24 1.65 -2.74; Zn -0.59 0.39 3.38", "imaginary_wavenumber_cm⁻¹": 770}, "end": {"hydrogen_is": "one H on metal and a hydroxyl", "hydrogen": [{"nearest_O_Å": 2.616, "its_metals": "Ga at 1.56 Å (3 O), In at 2.31 Å (3 O)", "other_H_Å": 3.114, "Bader_charge_e": -0.45}, {"nearest_O_Å": 0.976, "next_O_Å": 2.02, "between_those_O_Å": 2.85, "nearest_O's_metals": "Ga at 1.90 Å (4 O), Zn at 2.10 Å (4 O)", "other_H_Å": 3.114, "Bader_charge_e": 0.58}], "trapped_electrons": {"of_the_highest_filled_level": "In with 3 O has 20% (and gains 0.76 e), Zn with 3 O has 11% (and gains 0.24 e)", "closest_of_those_metals": "In–Zn at 2.67 Å, against 2.90 in the perfect film"}}, "end_over_the_start_eV": {"r²SCAN": 0.45, "HSE06": 0.47, "DD-PBE0": 0.53, "HISS": 0.82, "HSE06, relaxed": 0.45}, "barrier_eV": {"r²SCAN": 1.34, "HSE06": 1.41, "DD-PBE0": 1.47, "HISS": 1.74, "HSE06, relaxed": 1.42}, "barrier's_range_across_methods": {"eV": 0.4, "percent_of_their_mean": 27}, "zero-point_change_eV": -0.13, "rates": {"100 °C": {"prefactor_THz": 250.0, "log10_of_the_rate_per_second": {"HSE06": -4.7, "DD-PBE0": -5.5, "HISS": -9.1, "HSE06, relaxed": -4.8}, "range_in_decades": 4.5, "H's_rate_over_D's": 2.1}, "250 °C": {"prefactor_THz": 110.0, "log10_of_the_rate_per_second": {"HSE06": 0.4, "DD-PBE0": -0.1, "HISS": -2.8, "HSE06, relaxed": 0.4}, "range_in_decades": 3.2, "H's_rate_over_D's": 1.7}, "400 °C": {"prefactor_THz": 78.0, "log10_of_the_rate_per_second": {"HSE06": 3.3, "DD-PBE0": 2.9, "HISS": 0.8, "HSE06, relaxed": 3.3}, "range_in_decades": 2.5, "H's_rate_over_D's": 1.5}}, "notes": ["At the saddle, in r²SCAN, the highest filled level lies over the conduction edge or within 0.3 eV of it, so in a larger cell the band may take its electrons.", "At the end, in r²SCAN, the highest filled level lies over the conduction edge or within 0.3 eV of it, so in a larger cell the band may take its electrons."]}, {"hop": "from two H on metals to one H on metal and a hydroxyl", "saddles_on_the_way": 1, "H_moves_Å": [0.04, 2.84], "film's_change": {"furthest_move": "In by 0.29 Å"}, "saddle": {"its_unstable_mode_moves_most": "H", "hydrogen": [{"nearest_O_Å": 2.684, "its_metals": "Zn at 1.67 Å (3 O), Zn at 1.74 Å (5 O)", "other_H_Å": 2.496, "Bader_charge_e": -0.46}, {"nearest_O_Å": 1.393, "next_O_Å": 2.38, "between_those_O_Å": 2.99, "nearest_O's_metals": "Ga at 1.87 Å (4 O), Zn at 1.98 Å (4 O), In at 2.31 Å (5 O)", "its_metals": "In at 1.97 Å (3 O)", "other_H_Å": 2.496, "Bader_charge_e": 0.1}], "atoms_within_3.5_Å_of_the_moving_H_xyz": "H 0.00 0.00 0.00; O -0.90 -0.27 1.03; In 0.77 1.22 -1.35; Ga -1.38 -1.87 0.19; Zn -1.97 1.27 0.39; O 0.94 2.07 0.72; Zn 1.94 0.56 1.36; H 2.36 -0.73 0.38; O -1.40 1.63 -1.45; O 0.13 -2.90 0.30; O -2.10 -1.67 -1.47; Zn -1.85 -0.09 -2.52; O 1.26 -0.57 2.84; Zn 1.99 -2.01 1.50; In -0.71 -0.21 3.34", "imaginary_wavenumber_cm⁻¹": 1298}, "end": {"hydrogen_is": "one H on metal and a hydroxyl", "hydrogen": [{"nearest_O_Å": 2.676, "its_metals": "Zn at 1.65 Å (3 O), Zn at 1.74 Å (5 O)", "other_H_Å": 2.727, "Bader_charge_e": -0.45}, {"nearest_O_Å": 0.982, "next_O_Å": 1.91, "between_those_O_Å": 2.79, "nearest_O's_metals": "Ga at 1.93 Å (4 O), Zn at 2.07 Å (4 O), In at 2.32 Å (5 O)", "other_H_Å": 2.727, "Bader_charge_e": 0.6}], "trapped_electrons": {"of_the_highest_filled_level": "In with 3 O has 31% (and gains 0.84 e)"}}, "end_over_the_start_eV": {"r²SCAN": 0.57, "HSE06": 0.61, "DD-PBE0": 0.69, "HISS": 0.91, "HSE06, relaxed": 0.57}, "barrier_eV": {"r²SCAN": 1.53, "HSE06": 1.61, "DD-PBE0": 1.66, "HISS": 1.88, "HSE06, relaxed": 1.62}, "barrier's_range_across_methods": {"eV": 0.35, "percent_of_their_mean": 21}, "zero-point_change_eV": -0.05, "rates": {"100 °C": {"prefactor_THz": 110.0, "log10_of_the_rate_per_second": {"r²SCAN": -6.6, "HSE06": -7.7, "DD-PBE0": -8.4, "HISS": -11.4, "HSE06, relaxed": -7.8}, "range_in_decades": 4.7, "H's_rate_over_D's": 4.0}, "250 °C": {"prefactor_THz": 36.0, "log10_of_the_rate_per_second": {"r²SCAN": -1.2, "HSE06": -2.0, "DD-PBE0": -2.5, "HISS": -4.6, "HSE06, relaxed": -2.0}, "range_in_decades": 3.4, "H's_rate_over_D's": 2.2}, "400 °C": {"prefactor_THz": 24.0, "log10_of_the_rate_per_second": {"r²SCAN": 1.9, "HSE06": 1.3, "DD-PBE0": 0.9, "HISS": -0.7, "HSE06, relaxed": 1.3}, "range_in_decades": 2.6, "H's_rate_over_D's": 1.8}}, "notes": ["At the end, in r²SCAN, HSE06 and HISS, the highest filled level lies over the conduction edge or within 0.3 eV of it, so in a larger cell the band may take its electrons."]}, {"hop": "from two H on metals to H₂", "saddles_on_the_way": 3, "H_moves_Å": [0.84, 2.15], "film's_change": {"furthest_move": "Ga by 1.29 Å", "move_over_0.5_Å": "1 Ga, 3 In and 3 O", "bonds_broken": "5 In–O and 1 Ga–O", "bonds_made": "6 In–O and 3 Zn–O"}, "saddle": {"its_unstable_mode_moves_most": "H", "hydrogen": [{"nearest_O_Å": 2.626, "its_metals": "Zn at 1.80 Å (3 O), Zn at 1.95 Å (4 O)", "other_H_Å": 1.072, "Bader_charge_e": -0.33}, {"nearest_O_Å": 2.607, "its_metals": "Ga at 2.00 Å (3 O), In at 2.18 Å (4 O), Zn at 2.18 Å (3 O)", "other_H_Å": 1.072, "Bader_charge_e": -0.15}], "atoms_within_3.5_Å_of_the_moving_H_xyz": "H 0.00 0.00 0.00; H 0.86 -0.22 0.61; Ga -1.86 -0.72 0.04; In -0.43 1.84 -1.08; Zn 0.57 1.11 1.79; O -1.06 -2.32 0.56; Zn 0.69 -1.63 1.95; O -0.71 2.39 1.02; Ga 1.95 -1.49 -1.69; O 0.21 -1.86 -2.33; O -0.24 -0.16 2.99; O 2.15 0.28 -2.21; O -2.89 0.02 1.45; O 1.65 -2.77 -0.35; O 2.00 2.64 -0.91; O -2.57 2.01 -1.21", "imaginary_wavenumber_cm⁻¹": 977}, "end": {"hydrogen_is": "H₂", "hydrogen": [{"nearest_O_Å": 2.161, "other_H_Å": 0.757, "Bader_charge_e": 0.06}, {"nearest_O_Å": 2.766, "other_H_Å": 0.757, "Bader_charge_e": -0.11}], "trapped_electrons": {"of_the_highest_filled_level": "Ga with 3 O has 17% (and gains 0.57 e), In with 3 O has 16% (and gains 0.60 e)", "closest_of_those_metals": "Ga–In at 2.86 Å, against 3.45 in the perfect film"}}, "end_over_the_start_eV": {"r²SCAN": 0.81, "HSE06": 0.87, "DD-PBE0": 0.93, "HISS": 1.24, "HSE06, relaxed": 0.88}, "barrier_eV": {"r²SCAN": 1.59, "HSE06": 1.75, "DD-PBE0": 1.83, "HISS": 2.2, "HSE06, relaxed": 1.75}, "barrier's_range_across_methods": {"eV": 0.61, "percent_of_their_mean": 34}, "zero-point_change_eV": -0.17, "rates": {"100 °C": {"prefactor_THz": 1900.0, "log10_of_the_rate_per_second": {"r²SCAN": -6.1, "HSE06": -8.3, "DD-PBE0": -9.4, "HISS": -14.4, "HSE06, relaxed": -8.4}, "range_in_decades": 8.3, "H's_rate_over_D's": 3.2}, "250 °C": {"prefactor_THz": 530.0, "log10_of_the_rate_per_second": {"r²SCAN": -0.6, "HSE06": -2.1, "DD-PBE0": -2.9, "HISS": -6.5, "HSE06, relaxed": -2.1}, "range_in_decades": 5.9, "H's_rate_over_D's": 2.2}, "400 °C": {"prefactor_THz": 300.0, "log10_of_the_rate_per_second": {"r²SCAN": 2.6, "HSE06": 1.4, "DD-PBE0": 0.8, "HISS": -2.0, "HSE06, relaxed": 1.4}, "range_in_decades": 4.6, "H's_rate_over_D's": 1.8}}}]}], "note_on_the_runs": "A run of rough relaxations has up to four, with the time of all and the steps of the longest.", "run_times": ["rough r²SCAN relaxations of a search, in our DFT code, 24 runs (169 atoms): 234 to 845 s each on 8 vCPUs (AMD EPYC, Intel Xeon).", "rough r²SCAN bands, with their saddles and descents, in our DFT code, 33 runs (169 atoms): 119 to 2,631 s each on 8 vCPUs (AMD EPYC).", "r²SCAN saddle search and single point, in our DFT code, 5 runs (169 atoms): 199 to 320 s each on 8 vCPUs (AMD EPYC, Intel Xeon).", "single points in HSE06, DD-PBE0, HISS, with the search for lower states, in our DFT code, 4 runs (169 atoms): 42 to 116 s each on one H200.", "HSE06 saddle search and single point, in our DFT code, 2 runs (169 atoms): 27 to 33 s each on one H200.", "r²SCAN relaxation and single point, in our DFT code, 4 runs (169 atoms): 137 to 424 s each on 8 vCPUs (AMD EPYC, Intel Xeon).", "HSE06 relaxation and single point, in our DFT code, 2 runs (169 atoms): 21 to 41 s each on one H200.", "the whole cell's rough r²SCAN force constants, by finite differences, in our DFT code, 3 runs (169 atoms): 164 to 263 s each on one H200.", "single points in HSE06, DD-PBE0, HISS, with the search for lower states, in our DFT code, 4 runs (169 atoms): 49 to 136 s each on one H100.", "HSE06 saddle search and single point, in our DFT code, 2 runs (169 atoms): 34 to 37 s each on one H100.", "HSE06 relaxation and single point, in our DFT code, 2 runs (169 atoms): 30 to 36 s each on one H100.", "the whole cell's rough r²SCAN force constants, by finite differences, in our DFT code, 3 runs (169 atoms): 202 to 275 s each on one H100.", "single points in r²SCAN, HSE06, DD-PBE0, HISS, with the search for lower states, in our DFT code, 2 runs (169 atoms): 42 to 53 s each on one H100."]}